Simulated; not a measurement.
{"material": "I4/mmm Ca₂ZnN₂(110) on P2₁/c La₂SiO₅(010)", "family": "junctions of semiconductors and insulators", "design": {"substrate": "La2SiO5", "film": "Ca2ZnN2", "fit": 1}, "method": "One abrupt interface between two stoichiometric slabs in vacuum, at 0 K, with the film strained to the substrate. Indices are on the axes of each space group's standard setting. Each crystal was relaxed beforehand in r²SCAN+rVV10 in VASP. The learned potential PET-MAD ranked its faces and endings, and with D3 chose the arrangement, and but for magnetic metals and some other magnets set the film's thinning and inner displacements and each slab's far face, which DFT holds as they are. r²SCAN+rVV10 in our DFT code (PAW, 480 eV, dipole correction) relaxed up to 6 Å on each side of the interface, and the same atoms of each slab alone, for up to three pairs of endings. The values are those of the pair with the highest work of separation less the cost of its two cuts, which is the potential's less what the bare slabs gain in DFT. Band edges are those of the unstrained bulk crystals in HSE06, plus any spin–orbit shift from r²SCAN in VASP, lined up by the atoms' potentials in each slab's middle, and followed to the interface along any field there.", "check_against_measurements": {"summary": "The valence offsets were compared with published measurements on 103 pairs, whatever face was measured, and the conduction offsets on 40, many of them derived from measured gaps. They were 0.91 and 0.93 eV off (root mean square). Half of the valence offsets were within 0.38 eV, but 19 missed by over 1 eV, and the worst by 3.9 eV. Sorted afterwards, those with a face that is said to be made neutral by a partly filled plane, or with a warning of a field, did no better than predicting no change, and those with a gap of over 6 eV were about 1.2 eV off. The work and the dipole are unchecked. About a fifth of the library was added after this comparison: most of its magnets, ordered alloys and semimetals, every crystal of over 24 atoms, and those with Pr, Nd or a noble gas.", "properties": {"valence offset": {"bar": "missed, with a mean error in a change of 0.92 eV, against a bar of 0.35 and 1.76 for predicting no change", "least_change_taken_as_resolved": "0.95 eV"}, "conduction offset": {"bar": "missed, with a mean error in a change of 0.70 eV, against a bar of 0.35 and 1.42 for predicting no change", "least_change_taken_as_resolved": "0.95 eV"}}}, "known_limit": "Our DFT code often warns that a k-mesh, which is shifted off Γ, lacks the crystal's symmetry. For 107 bulk crystals with that warning, the HSE06 gaps were within 0.1 eV of VASP's. Its effect on the slabs is untested.", "warnings": ["Only those faces of La₂SiO₅ that have small cells were tried, so it may have one of lower energy.", "Nothing tests how far the two crystals would react in time, or whether this interface could be grown. Other faces, endings or oxygen contents can give very different values."], "substrate": {"formula": "La2SiO5", "space_group": "P2_1/c", "lattice_lengths_A": [9.279, 7.502, 7.012], "face": "(010)", "cells_in_the_ending": 1, "outer_planes_before_relaxing": "O, La₂O₂ at 0.8 Å, SiO at 1.3 Å, O at 1.6 Å", "on_the_relaxed_bare_face": "each element's outermost atom lies at a depth of 0.0 Å for O, 0.9 Å for La and 1.2 Å for Si", "hse06_gap_eV": 6.24, "r2scan_rvv10_gap_without_spin_orbit_coupling_eV": 5.07, "spin_orbit_coupling_included": true, "bare_ionisation_energy_eV": 6.88, "bare_electron_affinity_eV": 0.64}, "film": {"formula": "Ca2ZnN2", "space_group": "I4/mmm", "lattice_lengths_A": [3.563, 3.563, 12.53], "face": "(110)", "cells_in_the_ending": 1, "outer_planes_before_relaxing": "Ca₂ZnN₂, Ca₂ZnN₂ at 2.5 Å", "on_the_relaxed_bare_face": "each element's outermost atom lies at a depth of 0.0 Å for Zn, 0.1 Å for Ca and 0.1 Å for N", "note": "The lattice lengths are the unstrained crystal's, and the bare levels the strained film's.", "hse06_gap_eV": 1.6, "r2scan_rvv10_gap_without_spin_orbit_coupling_eV": 0.94, "spin_orbit_coupling_included": true, "bare_ionisation_energy_eV": 4.12, "bare_electron_affinity_eV": 2.52}, "fit": "4 cells of Ca₂ZnN₂(110) on 2 of La₂SiO₅(010), with [3-31] along [101], in 123.3 Å² and 340 atoms; the film is strained by −0.2% and −2.1% in the plane and +0.9% along its normal", "values": {"valence_offset_eV": 2.59, "conduction_offset_eV": -2.06, "work_of_separation_J_per_m2": 0.98, "shortest_distance_across_A": 2.27, "interface_dipole_eV": -0.17, "alignment": "straddling (type I), with the lower conduction edge in Ca₂ZnN₂ and the higher valence edge in Ca₂ZnN₂"}, "standard_errors": {}, "definitions": {"valence_offset_eV": "The film's valence edge less the substrate's.", "conduction_offset_eV": "The film's conduction edge less the substrate's.", "work_of_separation_J_per_m2": "The energy to part the interface into two relaxed slabs, with the film still strained.", "shortest_distance_across_A": "The shortest distance between an atom of the substrate and one of the film.", "interface_dipole_eV": "How far joining raises the film's levels against the substrate's, from where a common vacuum level puts them."}, "search": ["the learned potential PET-MAD, with D3's dispersion, relaxed 32 placings, and has a work of separation of 1.05 J/m² for this one", "La₂SiO₅ ends, before relaxing and in one cell of its face, in O, La₂O₂ at 0.8 Å, SiO at 1.3 Å, O at 1.6 Å", "Ca₂ZnN₂ ends, before relaxing and in one cell of its face, in Ca₂ZnN₂, Ca₂ZnN₂ at 2.5 Å"], "other_endings": [], "bonding": "shortest distance across 2.27 Å (Ca–O, the film's atom first); contacts within 1.17 times their covalent radii and 0.7 Å of both atoms' shortest: Ca–O 4.9 per nm² at 2.27–2.68 Å, N–La 3.2 per nm² at 2.53–2.75 Å, Zn–La 2.4 per nm² at 3.11–3.34 Å, Ca–Si 0.8 per nm² at 3.11 Å, Ca–La 1.6 per nm² at 3.26–3.42 Å", "structure": {"cell_A": [[4.05, 8.794, 0.0], [-9.974, 8.794, 0.0], [0.0, 0.0, 53.76]], "symbols": "O La O O La Si O O O O Si La O O La O O La O O La Si O O O O Si La O O La O O La O O La Si O O O O Si La O O La O O La O O La Si O O O O Si La O O La O O La O O La Si O O O O Si La O O La O O La O O La Si O O O O Si La O O La O O La O O La Si O O O O Si La O O La O O La O O La Si O O O O Si La O O La O O La O O La Si O O O O Si La O O La O O La O O La Si O O O O Si La O O La O Ca Ca Zn N N Ca Ca Zn N N Ca Ca Zn N N Ca Ca Zn N N Ca Ca Zn N N Ca Ca Zn N N Ca Ca Zn N N Ca Ca Zn N N Ca Ca Zn N N Ca Ca Zn N N Ca Ca Zn N N Ca Ca Zn N N Ca Ca Zn N N Ca Ca Zn N N Ca Ca Zn N N Ca Ca Zn N N Ca Ca Zn N N Ca Ca Zn N N Ca Ca Zn N N Ca Ca Zn N N Ca Ca Zn N N Ca Ca Zn N N Ca Ca Zn N N Ca Ca Zn N N Ca Ca Zn N N Ca Ca Zn N N Ca Ca Zn N N Ca Ca Zn N N Ca Ca Zn N N Ca Ca Zn N N Ca Ca Zn N N Ca Ca Zn N N Ca Ca Zn N N Ca Ca Zn N N Ca Ca Zn N N Ca Ca Zn N N", "substrate_atoms": 160, "positions_from_the_learned_potential_A": [[-0.28, 3.74, 6.58], [0.92, 5.48, 7.62], [-3.14, 9.87, 7.36], [1.03, 7.81, 7.37], [-1.1, 8.63, 7.42], [-0.38, 2.65, 7.73], [-1.25, 6.3, 7.81], [-6.71, 14.22, 8.16], [0.81, 3.13, 8.79], [-4.68, 11.42, 8.73], [-5.42, 14.9, 8.88], [-4.81, 8.94, 9.06], [-7.18, 9.73, 9.18], [-2.66, 7.7, 9.29], [-6.88, 12.19, 9.57], [-5.07, 14.01, 10.18], [1.33, 5.25, 10.21], [-0.47, 3.4, 10.94], [0.95, 7.77, 11.07], [-3.63, 9.79, 11.1], [-8.4, 8.87, 11.12], [1.12, 6.2, 11.49], [-8.26, 11.36, 11.55], [-5.78, 11.99, 11.81], [-0.13, 5.59, 12.35], [2.35, 6.22, 12.6], [-7.06, 11.42, 12.66], [2.44, 8.69, 13.01], [-2.3, 7.8, 13.02], [-6.86, 9.84, 13.06], [-5.43, 14.17, 13.23], [-7.3, 12.38, 13.93], [-0.83, 3.58, 13.97], [1.04, 5.37, 14.67], [-3.36, 9.84, 14.83], [1.2, 7.8, 14.87], [-1.06, 8.69, 14.89], [-0.59, 2.63, 15.24], [-1.16, 6.22, 15.29], [-6.6, 14.38, 15.54], [0.67, 3.2, 16.1], [-4.77, 11.37, 16.35], [-5.33, 14.96, 16.41], [-4.86, 8.9, 16.76], [-7.13, 9.79, 16.77], [-2.57, 7.74, 16.82], [-6.96, 12.22, 16.98], [-5.09, 14.01, 17.68], [1.37, 5.21, 17.72], [-0.5, 3.42, 18.42], [0.94, 7.74, 18.58], [-3.62, 9.79, 18.62], [-8.37, 8.9, 18.64], [1.13, 6.17, 18.99], [-8.27, 11.37, 19.04], [-5.79, 12.0, 19.29], [-0.15, 5.64, 19.83], [2.35, 6.22, 20.07], [-7.05, 11.4, 20.15], [2.45, 8.72, 20.54], [-2.29, 7.76, 20.59], [-6.85, 9.83, 20.56], [-5.44, 14.17, 20.67], [-7.28, 12.35, 21.41], [-0.77, 3.66, 21.38], [1.0, 5.42, 22.07], [-3.19, 9.88, 22.36], [1.22, 7.82, 22.39], [-1.05, 8.59, 22.62], [-0.51, 2.8, 22.72], [-1.25, 6.12, 23.0], [-6.72, 14.42, 22.85], [0.77, 3.41, 23.52], [-4.8, 11.32, 23.67], [-5.51, 15.0, 23.78], [-4.83, 8.96, 24.21], [-7.08, 9.71, 24.45], [-2.83, 7.66, 24.36], [-6.89, 12.1, 24.23], [-5.54, 14.0, 25.02], [-3.24, 12.53, 6.58], [-6.09, 5.48, 7.62], [-0.18, 1.08, 7.36], [-5.99, 7.81, 7.37], [-8.11, 8.63, 7.42], [-3.34, 11.44, 7.73], [-4.21, 15.09, 7.81], [-3.75, 5.42, 8.16], [-2.16, 11.93, 8.79], [-1.72, 2.62, 8.73], [-2.46, 6.11, 8.88], [2.2, 8.94, 9.06], [-0.17, 9.73, 9.18], [-5.62, 16.5, 9.29], [0.13, 12.19, 9.57], [-2.1, 5.21, 10.18], [-5.68, 5.25, 10.21], [-3.44, 12.19, 10.94], [-6.06, 7.77, 11.07], [-0.67, 1.0, 11.1], [-1.39, 8.87, 11.12], [-5.89, 6.2, 11.49], [-1.24, 11.36, 11.55], [-2.82, 3.19, 11.81], [-3.09, 14.38, 12.35], [-4.66, 6.22, 12.6], [-0.05, 11.42, 12.66], [-4.57, 8.69, 13.01], [-5.26, 16.59, 13.02], [0.15, 9.84, 13.06], [-2.47, 5.37, 13.23], [-0.29, 12.38, 13.93], [-3.79, 12.38, 13.97], [-5.97, 5.37, 14.67], [-0.39, 1.05, 14.83], [-5.81, 7.8, 14.87], [-8.07, 8.69, 14.89], [-3.55, 11.42, 15.24], [-4.12, 15.01, 15.29], [-3.64, 5.59, 15.54], [-2.29, 12.0, 16.1], [-1.8, 2.58, 16.35], [-2.37, 6.17, 16.41], [2.15, 8.9, 16.76], [-0.12, 9.79, 16.77], [-5.53, 16.54, 16.82], [0.05, 12.22, 16.98], [-2.13, 5.21, 17.68], [-5.64, 5.21, 17.72], [-3.46, 12.22, 18.42], [-6.07, 7.74, 18.58], [-0.66, 0.99, 18.62], [-1.36, 8.9, 18.64], [-5.88, 6.17, 18.99], [-1.26, 11.37, 19.04], [-2.83, 3.2, 19.29], [-3.11, 14.41, 19.83], [-4.67, 6.22, 20.09], [-0.05, 11.39, 20.15], [-4.52, 8.7, 20.55], [-5.27, 16.61, 20.55], [0.14, 9.83, 20.59], [-2.49, 5.36, 20.76], [-0.3, 12.36, 21.41], [-3.74, 12.34, 21.38], [-6.03, 5.37, 22.07], [-0.28, 1.21, 22.32], [-5.83, 7.79, 22.38], [-8.07, 8.69, 22.51], [-3.49, 11.46, 22.71], [-4.18, 14.95, 22.81], [-3.77, 5.53, 23.02], [-2.29, 12.15, 23.56], [-1.81, 2.73, 23.7], [-2.58, 6.1, 23.98], [2.38, 9.18, 24.17], [0.1, 9.67, 24.37], [-5.69, 16.57, 24.09], [-0.03, 11.99, 24.26], [-2.64, 5.18, 25.32], [-7.32, 14.4, 47.08], [-8.68, 11.45, 47.08], [-5.5, 10.73, 47.18], [-6.32, 12.34, 47.07], [0.29, 4.71, 47.07], [0.37, 4.56, 44.59], [-6.39, 12.5, 44.59], [-7.76, 9.63, 44.62], [-8.58, 11.24, 44.61], [2.56, 5.82, 44.61], [-7.33, 14.46, 42.08], [-8.65, 11.4, 42.08], [-5.5, 10.73, 42.08], [-6.31, 12.34, 42.08], [0.3, 4.72, 42.08], [0.38, 4.56, 39.54], [-6.4, 12.5, 39.54], [-7.76, 9.63, 39.54], [-8.57, 11.24, 39.54], [2.56, 5.82, 39.54], [-7.33, 14.46, 37.0], [-8.65, 11.4, 37.0], [-5.5, 10.73, 37.0], [-6.31, 12.34, 36.99], [0.3, 4.72, 37.0], [0.38, 4.56, 34.46], [-6.4, 12.5, 34.45], [-7.76, 9.63, 34.46], [-8.57, 11.24, 34.45], [2.56, 5.82, 34.45], [-7.33, 14.46, 31.91], [-8.65, 11.4, 31.91], [-5.5, 10.73, 31.91], [-6.31, 12.34, 31.91], [0.3, 4.72, 31.91], [0.37, 4.57, 29.39], [-6.42, 12.48, 29.41], [-7.77, 9.64, 29.39], [-8.67, 11.21, 29.35], [2.55, 5.82, 29.42], [-7.24, 14.37, 26.98], [-8.78, 11.36, 26.95], [-5.49, 10.66, 26.86], [-6.52, 12.13, 26.85], [0.45, 4.7, 26.92], [-1.86, 3.41, 47.08], [0.83, 9.25, 47.08], [-5.97, 17.32, 47.18], [-0.86, 1.35, 47.07], [-0.17, 11.31, 47.07], [-0.1, 11.16, 44.59], [-0.94, 1.51, 44.59], [1.75, 7.43, 44.62], [0.93, 9.04, 44.61], [-1.96, 3.62, 44.61], [-1.88, 3.46, 42.08], [0.85, 9.2, 42.08], [-5.97, 17.32, 42.08], [-0.86, 1.35, 42.08], [-0.17, 11.31, 42.08], [-0.09, 11.16, 39.54], [-0.94, 1.5, 39.54], [1.75, 7.43, 39.54], [0.93, 9.04, 39.54], [-1.96, 3.62, 39.54], [-1.88, 3.46, 37.0], [0.85, 9.2, 37.0], [-5.97, 17.32, 37.0], [-0.86, 1.35, 36.99], [-0.17, 11.31, 37.0], [-0.09, 11.16, 34.46], [-0.94, 1.5, 34.45], [1.75, 7.43, 34.46], [0.93, 9.04, 34.45], [-1.96, 3.62, 34.45], [-1.88, 3.46, 31.91], [0.85, 9.2, 31.91], [-5.97, 17.32, 31.91], [-0.86, 1.35, 31.91], [-0.17, 11.31, 31.91], [-0.1, 11.19, 29.42], [-0.98, 1.51, 29.42], [1.75, 7.45, 29.37], [0.96, 9.08, 29.39], [-1.96, 3.61, 29.29], [-1.78, 3.55, 26.75], [0.66, 9.32, 26.96], [-6.03, 17.31, 26.85], [-1.07, 1.24, 26.52], [-0.25, 11.48, 26.73], [-2.33, 10.0, 47.08], [-3.69, 7.05, 47.08], [-0.51, 6.33, 47.18], [-1.33, 7.94, 47.07], [-4.69, 9.11, 47.07], [-4.61, 8.96, 44.59], [-1.4, 8.1, 44.59], [-2.77, 5.23, 44.62], [-3.59, 6.84, 44.61], [-2.43, 10.21, 44.61], [-2.35, 10.06, 42.08], [-3.67, 7.0, 42.08], [-0.51, 6.33, 42.08], [-1.33, 7.94, 42.08], [-4.69, 9.11, 42.08], [-4.61, 8.96, 39.54], [-1.41, 8.1, 39.54], [-2.77, 5.23, 39.54], [-3.59, 6.84, 39.54], [-2.43, 10.21, 39.54], [-2.35, 10.06, 37.0], [-3.67, 7.0, 37.0], [-0.51, 6.33, 37.0], [-1.33, 7.94, 36.99], [-4.69, 9.11, 37.0], [-4.61, 8.96, 34.46], [-1.41, 8.1, 34.45], [-2.77, 5.23, 34.46], [-3.59, 6.84, 34.45], [-2.43, 10.21, 34.45], [-2.35, 10.06, 31.91], [-3.67, 7.0, 31.91], [-0.51, 6.33, 31.91], [-1.33, 7.94, 31.91], [-4.69, 9.11, 31.91], [-4.57, 8.93, 29.39], [-1.38, 8.08, 29.44], [-2.77, 5.22, 29.35], [-3.59, 6.82, 29.39], [-2.4, 10.21, 29.31], [-2.29, 9.94, 26.89], [-3.52, 6.94, 26.84], [-0.38, 6.32, 26.83], [-1.24, 7.9, 27.1], [-4.58, 9.1, 26.67], [-6.85, 7.8, 47.08], [-4.16, 13.65, 47.08], [-0.98, 12.92, 47.18], [-5.85, 5.74, 47.07], [-5.16, 15.7, 47.07], [-5.08, 15.55, 44.59], [-5.92, 5.9, 44.59], [-3.24, 11.83, 44.62], [-4.06, 13.44, 44.61], [-6.95, 8.02, 44.61], [-6.86, 7.86, 42.08], [-4.14, 13.6, 42.08], [-0.98, 12.93, 42.08], [-5.84, 5.74, 42.08], [-5.15, 15.71, 42.08], [-5.07, 15.56, 39.54], [-5.93, 5.9, 39.54], [-3.24, 11.83, 39.54], [-4.05, 13.44, 39.54], [-6.94, 8.02, 39.54], [-6.86, 7.86, 37.0], [-4.14, 13.6, 37.0], [-0.98, 12.93, 37.0], [-5.84, 5.74, 36.99], [-5.15, 15.71, 37.0], [-5.07, 15.56, 34.46], [-5.93, 5.9, 34.45], [-3.24, 11.83, 34.46], [-4.05, 13.44, 34.45], [-6.94, 8.02, 34.45], [-6.86, 7.86, 31.91], [-4.14, 13.6, 31.91], [-0.98, 12.93, 31.91], [-5.84, 5.74, 31.91], [-5.15, 15.71, 31.91], [-5.08, 15.55, 29.48], [-5.93, 5.95, 29.39], [-3.25, 11.82, 29.31], [-4.1, 13.41, 29.34], [-6.86, 8.09, 29.41], [-6.93, 7.92, 26.93], [-4.15, 13.77, 26.82], [-1.1, 13.08, 26.92], [-5.91, 5.9, 26.9], [-5.1, 15.84, 27.22]], "relaxed_positions_A": [[-0.28, 3.74, 6.58], [0.92, 5.48, 7.62], [-3.14, 9.87, 7.36], [1.03, 7.81, 7.37], [-1.1, 8.63, 7.42], [-0.38, 2.65, 7.73], [-1.25, 6.3, 7.81], [-6.71, 14.22, 8.16], [0.81, 3.13, 8.79], [-4.68, 11.42, 8.73], [-5.42, 14.9, 8.88], [-4.81, 8.94, 9.06], [-7.18, 9.73, 9.18], [-2.66, 7.7, 9.29], [-6.88, 12.19, 9.57], [-5.07, 14.01, 10.18], [1.33, 5.25, 10.21], [-0.47, 3.4, 10.94], [0.95, 7.77, 11.07], [-3.63, 9.79, 11.1], [-8.4, 8.87, 11.12], [1.12, 6.2, 11.49], [-8.26, 11.36, 11.55], [-5.78, 11.99, 11.81], [-0.13, 5.59, 12.35], [2.35, 6.22, 12.6], [-7.06, 11.42, 12.66], [2.44, 8.69, 13.01], [-2.3, 7.8, 13.02], [-6.86, 9.84, 13.06], [-5.43, 14.17, 13.23], [-7.3, 12.38, 13.93], [-0.83, 3.58, 13.97], [1.04, 5.37, 14.67], [-3.36, 9.84, 14.83], [1.2, 7.8, 14.87], [-1.06, 8.69, 14.89], [-0.59, 2.63, 15.24], [-1.16, 6.22, 15.29], [-6.6, 14.38, 15.54], [0.67, 3.2, 16.1], [-4.77, 11.37, 16.35], [-5.33, 14.96, 16.41], [-4.86, 8.9, 16.76], [-7.13, 9.79, 16.77], [-2.57, 7.74, 16.82], [-6.96, 12.22, 16.98], [-5.09, 14.01, 17.68], [1.37, 5.21, 17.72], [-0.5, 3.42, 18.42], [0.94, 7.74, 18.58], [-3.62, 9.79, 18.62], [-8.37, 8.9, 18.64], [1.13, 6.17, 18.99], [-8.27, 11.37, 19.04], [-5.79, 12.0, 19.29], [-0.15, 5.63, 19.83], [2.35, 6.22, 20.08], [-7.05, 11.39, 20.15], [2.45, 8.71, 20.52], [-2.29, 7.77, 20.58], [-6.85, 9.83, 20.58], [-5.45, 14.17, 20.67], [-7.27, 12.34, 21.43], [-0.78, 3.65, 21.39], [0.99, 5.41, 22.06], [-3.19, 9.87, 22.34], [1.22, 7.82, 22.42], [-1.05, 8.58, 22.6], [-0.52, 2.78, 22.73], [-1.25, 6.13, 23.0], [-6.73, 14.42, 22.86], [0.77, 3.39, 23.52], [-4.8, 11.31, 23.64], [-5.52, 15.0, 23.79], [-4.83, 8.97, 24.2], [-7.08, 9.73, 24.46], [-2.84, 7.66, 24.37], [-6.88, 12.1, 24.18], [-5.55, 14.0, 25.04], [-3.24, 12.53, 6.58], [-6.09, 5.48, 7.62], [-0.18, 1.08, 7.36], [-5.99, 7.81, 7.37], [-8.11, 8.63, 7.42], [-3.34, 11.44, 7.73], [-4.21, 15.09, 7.81], [-3.75, 5.42, 8.16], [-2.16, 11.93, 8.79], [-1.72, 2.62, 8.73], [-2.46, 6.11, 8.88], [2.2, 8.94, 9.06], [-0.17, 9.73, 9.18], [-5.62, 16.5, 9.29], [0.13, 12.19, 9.57], [-2.1, 5.21, 10.18], [-5.68, 5.25, 10.21], [-3.44, 12.19, 10.94], [-6.06, 7.77, 11.07], [-0.67, 1.0, 11.1], [-1.39, 8.87, 11.12], [-5.89, 6.2, 11.49], [-1.24, 11.36, 11.55], [-2.82, 3.19, 11.81], [-3.09, 14.38, 12.35], [-4.66, 6.22, 12.6], [-0.05, 11.42, 12.66], [-4.57, 8.69, 13.01], [-5.26, 16.59, 13.02], [0.15, 9.84, 13.06], [-2.47, 5.37, 13.23], [-0.29, 12.38, 13.93], [-3.79, 12.38, 13.97], [-5.97, 5.37, 14.67], [-0.39, 1.05, 14.83], [-5.81, 7.8, 14.87], [-8.07, 8.69, 14.89], [-3.55, 11.42, 15.24], [-4.12, 15.01, 15.29], [-3.64, 5.59, 15.54], [-2.29, 12.0, 16.1], [-1.8, 2.58, 16.35], [-2.37, 6.17, 16.41], [2.15, 8.9, 16.76], [-0.12, 9.79, 16.77], [-5.53, 16.54, 16.82], [0.05, 12.22, 16.98], [-2.13, 5.21, 17.68], [-5.64, 5.21, 17.72], [-3.46, 12.22, 18.42], [-6.07, 7.74, 18.58], [-0.66, 0.99, 18.62], [-1.36, 8.9, 18.64], [-5.88, 6.17, 18.99], [-1.26, 11.37, 19.04], [-2.83, 3.2, 19.29], [-3.11, 14.41, 19.83], [-4.67, 6.22, 20.1], [-0.05, 11.39, 20.16], [-4.53, 8.7, 20.53], [-5.27, 16.61, 20.55], [0.14, 9.83, 20.6], [-2.49, 5.36, 20.75], [-0.28, 12.35, 21.42], [-3.73, 12.34, 21.36], [-6.04, 5.38, 22.07], [-0.31, 1.19, 22.33], [-5.83, 7.8, 22.4], [-8.09, 8.68, 22.51], [-3.49, 11.45, 22.68], [-4.19, 14.95, 22.81], [-3.77, 5.53, 23.02], [-2.29, 12.15, 23.55], [-1.8, 2.71, 23.74], [-2.58, 6.11, 23.98], [2.35, 9.14, 24.17], [0.08, 9.69, 24.37], [-5.71, 16.57, 24.11], [-0.02, 12.0, 24.22], [-2.63, 5.2, 25.33], [-7.32, 14.42, 47.1], [-8.68, 11.47, 47.1], [-5.51, 10.75, 47.2], [-6.32, 12.36, 47.09], [0.29, 4.73, 47.09], [0.37, 4.58, 44.61], [-6.4, 12.52, 44.61], [-7.76, 9.65, 44.64], [-8.58, 11.26, 44.63], [2.55, 5.84, 44.63], [-7.34, 14.48, 42.1], [-8.66, 11.42, 42.1], [-5.5, 10.75, 42.1], [-6.32, 12.36, 42.1], [0.3, 4.74, 42.1], [0.38, 4.58, 39.56], [-6.4, 12.52, 39.56], [-7.76, 9.65, 39.56], [-8.58, 11.26, 39.55], [2.56, 5.84, 39.56], [-7.34, 14.48, 37.02], [-8.66, 11.42, 37.01], [-5.5, 10.75, 37.02], [-6.32, 12.36, 37.01], [0.3, 4.74, 37.01], [0.38, 4.58, 34.47], [-6.4, 12.52, 34.47], [-7.76, 9.65, 34.47], [-8.58, 11.26, 34.47], [2.56, 5.84, 34.47], [-7.34, 14.48, 31.93], [-8.66, 11.42, 31.93], [-5.5, 10.75, 31.93], [-6.32, 12.36, 31.93], [0.3, 4.74, 31.93], [0.37, 4.59, 29.39], [-6.41, 12.49, 29.41], [-7.77, 9.65, 29.42], [-8.66, 11.22, 29.38], [2.55, 5.83, 29.43], [-7.23, 14.39, 26.96], [-8.75, 11.36, 26.94], [-5.48, 10.68, 26.87], [-6.5, 12.16, 26.9], [0.45, 4.72, 26.92], [-1.87, 3.43, 47.1], [0.83, 9.27, 47.1], [-5.97, 17.34, 47.2], [-0.86, 1.37, 47.09], [-0.18, 11.33, 47.09], [-0.1, 11.18, 44.61], [-0.94, 1.53, 44.61], [1.74, 7.45, 44.64], [0.92, 9.06, 44.63], [-1.96, 3.64, 44.63], [-1.88, 3.48, 42.1], [0.85, 9.22, 42.1], [-5.97, 17.34, 42.1], [-0.86, 1.37, 42.1], [-0.17, 11.33, 42.1], [-0.09, 11.18, 39.56], [-0.94, 1.52, 39.56], [1.74, 7.45, 39.56], [0.93, 9.06, 39.55], [-1.96, 3.64, 39.56], [-1.88, 3.48, 37.02], [0.85, 9.22, 37.01], [-5.97, 17.34, 37.02], [-0.86, 1.37, 37.01], [-0.17, 11.33, 37.01], [-0.09, 11.18, 34.47], [-0.94, 1.52, 34.47], [1.74, 7.45, 34.47], [0.93, 9.06, 34.47], [-1.96, 3.64, 34.47], [-1.88, 3.48, 31.93], [0.85, 9.22, 31.93], [-5.97, 17.34, 31.93], [-0.86, 1.37, 31.93], [-0.17, 11.33, 31.93], [-0.1, 11.21, 29.41], [-0.98, 1.52, 29.41], [1.75, 7.46, 29.38], [0.95, 9.1, 29.42], [-1.95, 3.63, 29.33], [-1.77, 3.56, 26.72], [0.67, 9.34, 26.96], [-6.03, 17.31, 26.87], [-1.06, 1.25, 26.58], [-0.25, 11.49, 26.78], [-2.33, 10.02, 47.1], [-3.69, 7.07, 47.1], [-0.52, 6.35, 47.2], [-1.33, 7.96, 47.09], [-4.7, 9.13, 47.09], [-4.62, 8.98, 44.61], [-1.41, 8.12, 44.61], [-2.78, 5.25, 44.64], [-3.59, 6.86, 44.63], [-2.43, 10.23, 44.63], [-2.35, 10.08, 42.1], [-3.67, 7.02, 42.1], [-0.52, 6.35, 42.1], [-1.33, 7.96, 42.1], [-4.69, 9.13, 42.1], [-4.61, 8.98, 39.56], [-1.41, 8.12, 39.56], [-2.78, 5.25, 39.56], [-3.59, 6.86, 39.55], [-2.43, 10.23, 39.56], [-2.35, 10.08, 37.02], [-3.67, 7.02, 37.01], [-0.52, 6.35, 37.02], [-1.33, 7.96, 37.01], [-4.69, 9.13, 37.01], [-4.61, 8.98, 34.47], [-1.41, 8.12, 34.47], [-2.78, 5.25, 34.47], [-3.59, 6.86, 34.47], [-2.43, 10.23, 34.47], [-2.35, 10.08, 31.93], [-3.67, 7.02, 31.93], [-0.52, 6.35, 31.93], [-1.33, 7.96, 31.93], [-4.69, 9.13, 31.93], [-4.58, 8.94, 29.38], [-1.39, 8.1, 29.45], [-2.77, 5.23, 29.37], [-3.59, 6.84, 29.41], [-2.41, 10.23, 29.33], [-2.29, 9.96, 26.87], [-3.51, 6.95, 26.83], [-0.37, 6.34, 26.83], [-1.23, 7.92, 27.1], [-4.58, 9.11, 26.71], [-6.85, 7.82, 47.1], [-4.16, 13.67, 47.1], [-0.99, 12.94, 47.2], [-5.85, 5.76, 47.09], [-5.17, 15.72, 47.09], [-5.09, 15.57, 44.61], [-5.93, 5.92, 44.61], [-3.24, 11.85, 44.64], [-4.06, 13.46, 44.63], [-6.95, 8.03, 44.63], [-6.87, 7.88, 42.1], [-4.14, 13.62, 42.1], [-0.99, 12.95, 42.1], [-5.85, 5.76, 42.1], [-5.16, 15.73, 42.1], [-5.08, 15.58, 39.56], [-5.93, 5.92, 39.56], [-3.24, 11.85, 39.56], [-4.06, 13.46, 39.55], [-6.95, 8.03, 39.56], [-6.87, 7.88, 37.02], [-4.14, 13.62, 37.01], [-0.99, 12.95, 37.02], [-5.85, 5.76, 37.01], [-5.16, 15.73, 37.01], [-5.08, 15.58, 34.47], [-5.93, 5.92, 34.47], [-3.24, 11.85, 34.47], [-4.06, 13.46, 34.47], [-6.95, 8.03, 34.47], [-6.87, 7.88, 31.93], [-4.14, 13.62, 31.93], [-0.99, 12.95, 31.93], [-5.85, 5.76, 31.93], [-5.16, 15.73, 31.93], [-5.08, 15.56, 29.48], [-5.93, 5.96, 29.39], [-3.25, 11.83, 29.33], [-4.08, 13.43, 29.37], [-6.87, 8.09, 29.43], [-6.94, 7.94, 26.92], [-4.15, 13.76, 26.81], [-1.09, 13.08, 26.93], [-5.91, 5.91, 26.9], [-5.1, 15.84, 27.21]], "largest_force_eV_per_A": 0.026}, "run_times": ["structure search with the learned potential PET-MAD and D3 (340 atoms): 598 s on 16 vCPUs (Intel Xeon).", "r²SCAN+rVV10 potentials and edges of a bulk crystal in our DFT code, 2 runs (5 to 32 atoms): 7 to 19 s each on 16 vCPUs (Intel Xeon).", "HSE06 band edges of a bulk crystal in our DFT code (32 atoms): 12 s on 60 vCPUs (AMD EPYC).", "HSE06 band edges of a bulk crystal in our DFT code (5 atoms): 6 s on 16 vCPUs (AMD EPYC).", "r²SCAN+rVV10 relaxation of a slab in our DFT code, 3 runs (160 to 340 atoms): 167 to 3,218 s each on 16 vCPUs (AMD EPYC, Intel Xeon).", "r²SCAN+rVV10 single point of a slab in our DFT code, 3 runs (160 to 340 atoms): 95 to 444 s each on 16 vCPUs (AMD EPYC)."]}